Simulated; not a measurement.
{"material": "F-43m AlP(110) on Fm-3m ScN(100)", "family": "junctions of semiconductors and insulators", "design": {"substrate": "ScN", "film": "AlP", "fit": 1}, "method": "One abrupt interface between two stoichiometric slabs in vacuum, at 0 K, with the film strained to the substrate. Indices are on the axes of each space group's standard setting. Each crystal was relaxed beforehand in r²SCAN+rVV10 in VASP. The learned potential PET-MAD ranked its faces and endings, and with D3 chose the arrangement, and but for magnetic metals and some other magnets set the film's thinning and inner displacements and each slab's far face, which DFT holds as they are. r²SCAN+rVV10 in our DFT code (PAW, 480 eV, dipole correction) relaxed up to 6 Å on each side of the interface, and the same atoms of each slab alone, for up to three pairs of endings. The values are those of the pair with the highest work of separation less the cost of its two cuts, which is the potential's less what the bare slabs gain in DFT. Band edges are those of the unstrained bulk crystals in HSE06, plus any spin–orbit shift from r²SCAN in VASP, lined up by the atoms' potentials in each slab's middle, and followed to the interface along any field there.", "check_against_measurements": {"summary": "The valence offsets were compared with published measurements on 103 pairs, whatever face was measured, and the conduction offsets on 40, many of them derived from measured gaps. They were 0.91 and 0.93 eV off (root mean square). Half of the valence offsets were within 0.38 eV, but 19 missed by over 1 eV, and the worst by 3.9 eV. Sorted afterwards, those with a face that is said to be made neutral by a partly filled plane, or with a warning of a field, did no better than predicting no change, and those with a gap of over 6 eV were about 1.2 eV off. The work and the dipole are unchecked. About a fifth of the library was added after this comparison: most of its magnets, ordered alloys and semimetals, every crystal of over 24 atoms, and those with Pr, Nd or a noble gas.", "properties": {"valence offset": {"bar": "missed, with a mean error in a change of 0.92 eV, against a bar of 0.35 and 1.76 for predicting no change", "least_change_taken_as_resolved": "0.95 eV"}, "conduction offset": {"bar": "missed, with a mean error in a change of 0.70 eV, against a bar of 0.35 and 1.42 for predicting no change", "least_change_taken_as_resolved": "0.95 eV"}}}, "known_limit": "Our DFT code often warns that a k-mesh, which is shifted off Γ, lacks the crystal's symmetry. For 107 bulk crystals with that warning, the HSE06 gaps were within 0.1 eV of VASP's. Its effect on the slabs is untested.", "warnings": ["Nothing tests how far the two crystals would react in time, or whether this interface could be grown. Other faces, endings or oxygen contents can give very different values."], "substrate": {"formula": "ScN", "space_group": "Fm-3m", "lattice_lengths_A": [4.503, 4.503, 4.503], "face": "(100)", "cells_in_the_ending": 1, "outer_planes_before_relaxing": "ScN, ScN at 2.3 Å", "on_the_relaxed_bare_face": "each element's outermost atom lies at a depth of 0.0 Å for N and 0.0 Å for Sc", "hse06_gap_eV": 0.92, "r2scan_rvv10_gap_without_spin_orbit_coupling_eV": 0.32, "spin_orbit_coupling_included": false, "bare_ionisation_energy_eV": 4.22, "bare_electron_affinity_eV": 3.29}, "film": {"formula": "AlP", "space_group": "F-43m", "lattice_lengths_A": [5.464, 5.464, 5.464], "face": "(110)", "cells_in_the_ending": 1, "outer_planes_before_relaxing": "AlP, AlP at 1.9 Å", "on_the_relaxed_bare_face": "each element's outermost atom lies at a depth of 0.0 Å for P and 0.6 Å for Al", "note": "The lattice lengths are the unstrained crystal's, and the bare levels the strained film's.", "hse06_gap_eV": 2.27, "r2scan_rvv10_gap_without_spin_orbit_coupling_eV": 1.86, "spin_orbit_coupling_included": false, "bare_ionisation_energy_eV": 6.18, "bare_electron_affinity_eV": 3.92}, "fit": "3 cells of AlP(110) on 6 of ScN(100), with [1-1-2] along [011], in 60.8 Å² and 180 atoms; the film is strained by +0.9% and −4.8% in the plane and +1.6% along its normal", "values": {"valence_offset_eV": 0.03, "conduction_offset_eV": 1.37, "work_of_separation_J_per_m2": 0.77, "shortest_distance_across_A": 1.97, "interface_dipole_eV": 1.99, "alignment": "between types I and II, as the two valence edges are nearly level"}, "standard_errors": {}, "definitions": {"valence_offset_eV": "The film's valence edge less the substrate's.", "conduction_offset_eV": "The film's conduction edge less the substrate's.", "work_of_separation_J_per_m2": "The energy to part the interface into two relaxed slabs, with the film still strained.", "shortest_distance_across_A": "The shortest distance between an atom of the substrate and one of the film.", "interface_dipole_eV": "How far joining raises the film's levels against the substrate's, from where a common vacuum level puts them."}, "search": ["the learned potential PET-MAD, with D3's dispersion, relaxed 32 placings, and has a work of separation of 0.92 J/m² for this one", "ScN ends, before relaxing and in one cell of its face, in ScN, ScN at 2.3 Å", "AlP ends, before relaxing and in one cell of its face, in AlP, AlP at 1.9 Å"], "other_endings": [], "bonding": "shortest distance across 1.97 Å (Al–N, the film's atom first); contacts within 1.17 times their covalent radii and 0.7 Å of both atoms' shortest: Al–N 3.3 per nm² at 1.97–2.01 Å, P–Sc 6.6 per nm² at 2.66–3.04 Å", "structure": {"cell_A": [[6.369, 0.0, 0.0], [0.0, 9.553, 0.0], [0.0, 0.0, 53.76]], "symbols": "Sc N Sc N Sc N Sc N Sc N Sc N Sc N Sc N Sc N Sc N Sc N Sc N Sc N Sc N Sc N Sc N Sc N Sc N Sc N Sc N Sc N Sc N Sc N Sc N Sc N Sc N Sc N Sc N Sc N Sc N Sc N Sc N Sc N Sc N Sc N Sc N Sc N Sc N Sc N Sc N Sc N Sc N Sc N Sc N Sc N Sc N Sc N Sc N Sc N Sc N Sc N Sc N Sc N Sc N Sc N Sc N Sc N Sc N Sc N Sc N Al P Al P Al P Al P Al P Al P Al P Al P Al P Al P Al P Al P Al P Al P Al P Al P Al P Al P Al P Al P Al P Al P Al P Al P Al P Al P Al P Al P Al P Al P", "substrate_atoms": 120, "positions_from_the_learned_potential_A": [[1.59, 1.59, 6.7], [0.0, 9.55, 6.67], [0.0, 0.0, 8.87], [1.59, 1.59, 8.85], [1.59, 1.59, 11.09], [0.0, 0.0, 11.09], [0.0, 0.0, 13.34], [1.59, 1.59, 13.34], [1.59, 1.59, 15.59], [0.0, 0.0, 15.59], [0.0, -0.0, 17.84], [1.59, 1.59, 17.84], [1.59, 1.59, 20.1], [0.0, -0.0, 20.1], [0.01, 0.0, 22.3], [1.59, 1.59, 22.31], [1.59, 1.61, 24.53], [6.33, 9.53, 24.54], [0.02, 0.03, 26.7], [1.56, 1.57, 26.69], [1.59, 4.78, 6.7], [0.0, 3.18, 6.67], [0.0, 3.18, 8.87], [1.59, 4.78, 8.85], [1.59, 4.78, 11.09], [-0.0, 3.18, 11.09], [0.0, 3.18, 13.34], [1.59, 4.78, 13.34], [1.59, 4.78, 15.59], [0.0, 3.18, 15.59], [0.0, 3.18, 17.84], [1.59, 4.78, 17.84], [1.59, 4.78, 20.1], [0.0, 3.18, 20.1], [6.36, 3.19, 22.31], [1.6, 4.79, 22.34], [1.59, 4.76, 24.53], [0.04, 3.21, 24.54], [6.34, 3.13, 26.77], [1.68, 4.69, 27.04], [1.59, 7.96, 6.7], [0.0, 6.37, 6.67], [0.0, 6.37, 8.87], [1.59, 7.96, 8.85], [1.59, 7.96, 11.09], [-0.0, 6.37, 11.09], [0.0, 6.37, 13.34], [1.59, 7.96, 13.34], [1.59, 7.96, 15.59], [0.0, 6.37, 15.59], [0.0, 6.37, 17.84], [1.59, 7.96, 17.84], [1.59, 7.96, 20.1], [0.0, 6.37, 20.1], [0.01, 6.36, 22.31], [1.59, 7.96, 22.29], [1.58, 7.95, 24.53], [0.0, 6.37, 24.61], [0.01, 6.41, 26.88], [1.54, 8.06, 26.59], [4.78, 1.59, 6.7], [3.18, 9.55, 6.67], [3.19, 0.0, 8.87], [4.78, 1.59, 8.85], [4.78, 1.59, 11.09], [3.18, -0.0, 11.09], [3.18, 0.0, 13.34], [4.78, 1.59, 13.34], [4.78, 1.59, 15.59], [3.18, 0.0, 15.59], [3.18, -0.0, 17.84], [4.78, 1.59, 17.84], [4.78, 1.59, 20.1], [3.18, -0.0, 20.1], [3.17, 0.0, 22.31], [4.78, 1.6, 22.29], [4.78, 1.57, 24.52], [3.21, 9.54, 24.55], [3.09, 0.06, 26.76], [4.82, 1.61, 26.61], [4.78, 4.78, 6.7], [3.18, 3.18, 6.67], [3.19, 3.18, 8.87], [4.78, 4.78, 8.85], [4.78, 4.78, 11.09], [3.18, 3.18, 11.09], [3.18, 3.18, 13.34], [4.78, 4.78, 13.34], [4.78, 4.78, 15.59], [3.18, 3.18, 15.59], [3.18, 3.18, 17.84], [4.78, 4.78, 17.84], [4.78, 4.78, 20.1], [3.18, 3.18, 20.1], [3.2, 3.19, 22.31], [4.78, 4.78, 22.3], [4.8, 4.79, 24.56], [3.16, 3.19, 24.57], [3.28, 3.15, 26.73], [4.74, 4.83, 26.65], [4.78, 7.96, 6.7], [3.18, 6.37, 6.67], [3.19, 6.37, 8.87], [4.78, 7.96, 8.85], [4.78, 7.96, 11.09], [3.18, 6.37, 11.09], [3.18, 6.37, 13.34], [4.78, 7.96, 13.34], [4.78, 7.96, 15.59], [3.18, 6.37, 15.59], [3.18, 6.37, 17.84], [4.78, 7.96, 17.84], [4.78, 7.96, 20.1], [3.18, 6.37, 20.1], [3.18, 6.36, 22.31], [4.78, 7.95, 22.34], [4.76, 7.96, 24.47], [3.18, 6.38, 24.57], [3.18, 6.33, 26.77], [4.73, 7.87, 27.23], [4.7, 4.79, 46.47], [2.72, 3.82, 47.09], [1.84, 4.53, 45.02], [6.04, 3.72, 44.91], [5.01, 4.56, 42.95], [2.84, 3.74, 43.0], [1.84, 4.54, 41.02], [6.04, 3.72, 41.02], [5.02, 4.54, 39.06], [2.86, 3.72, 39.06], [1.84, 4.54, 37.09], [6.04, 3.72, 37.09], [5.02, 4.54, 35.13], [2.86, 3.72, 35.13], [1.84, 4.52, 33.12], [6.01, 3.74, 33.17], [4.94, 4.58, 31.24], [2.77, 3.76, 31.07], [1.65, 4.68, 29.02], [5.92, 3.73, 29.33], [0.45, 7.97, 46.47], [4.84, 7.01, 47.09], [3.96, 7.72, 45.02], [1.79, 6.9, 44.91], [0.77, 7.75, 42.95], [4.96, 6.93, 43.0], [3.96, 7.73, 41.02], [1.79, 6.91, 41.02], [0.78, 7.73, 39.06], [4.98, 6.91, 39.06], [3.96, 7.73, 37.09], [1.79, 6.91, 37.09], [0.78, 7.73, 35.13], [4.98, 6.91, 35.13], [4.0, 7.73, 33.13], [1.84, 6.88, 33.21], [0.87, 7.63, 31.22], [5.03, 6.93, 31.12], [4.13, 7.88, 29.09], [1.86, 6.95, 29.25], [2.57, 1.61, 46.47], [0.6, 0.64, 47.09], [6.08, 1.35, 45.02], [3.91, 0.54, 44.91], [2.89, 1.38, 42.95], [0.71, 0.56, 43.0], [6.08, 1.36, 41.02], [3.92, 0.54, 41.02], [2.9, 1.36, 39.06], [0.73, 0.54, 39.06], [6.08, 1.36, 37.09], [3.92, 0.54, 37.09], [2.9, 1.36, 35.13], [0.73, 0.54, 35.13], [6.06, 1.37, 33.23], [3.91, 0.54, 33.2], [2.84, 1.42, 31.29], [0.76, 0.44, 31.34], [5.78, 1.54, 29.86], [3.77, 0.62, 29.34]], "relaxed_positions_A": [[1.59, 1.59, 6.7], [0.0, 9.55, 6.67], [0.0, 0.0, 8.87], [1.59, 1.59, 8.85], [1.59, 1.59, 11.09], [0.0, 0.0, 11.09], [0.0, 0.0, 13.34], [1.59, 1.59, 13.34], [1.59, 1.59, 15.59], [0.0, 0.0, 15.59], [0.0, 0.0, 17.84], [1.59, 1.59, 17.84], [1.59, 1.59, 20.1], [0.0, 0.0, 20.1], [0.01, 0.0, 22.33], [1.59, 1.58, 22.33], [1.6, 1.61, 24.56], [6.32, 9.53, 24.57], [0.02, 0.03, 26.75], [1.56, 1.57, 26.73], [1.59, 4.78, 6.7], [0.0, 3.18, 6.67], [0.0, 3.18, 8.87], [1.59, 4.78, 8.85], [1.59, 4.78, 11.09], [0.0, 3.18, 11.09], [0.0, 3.18, 13.34], [1.59, 4.78, 13.34], [1.59, 4.78, 15.59], [0.0, 3.18, 15.59], [0.0, 3.18, 17.84], [1.59, 4.78, 17.84], [1.59, 4.78, 20.1], [0.0, 3.18, 20.1], [6.36, 3.18, 22.34], [1.6, 4.79, 22.36], [1.59, 4.76, 24.57], [0.04, 3.22, 24.56], [6.36, 3.14, 26.81], [1.68, 4.68, 27.08], [1.59, 7.96, 6.7], [0.0, 6.37, 6.67], [0.0, 6.37, 8.87], [1.59, 7.96, 8.85], [1.59, 7.96, 11.09], [0.0, 6.37, 11.09], [0.0, 6.37, 13.34], [1.59, 7.96, 13.34], [1.59, 7.96, 15.59], [0.0, 6.37, 15.59], [0.0, 6.37, 17.84], [1.59, 7.96, 17.84], [1.59, 7.96, 20.1], [0.0, 6.37, 20.1], [0.01, 6.36, 22.33], [1.59, 7.97, 22.3], [1.58, 7.94, 24.58], [0.01, 6.37, 24.63], [0.0, 6.42, 26.93], [1.53, 8.08, 26.64], [4.78, 1.59, 6.7], [3.18, 9.55, 6.67], [3.19, 0.0, 8.87], [4.78, 1.59, 8.85], [4.78, 1.59, 11.09], [3.18, 0.0, 11.09], [3.18, 0.0, 13.34], [4.78, 1.59, 13.34], [4.78, 1.59, 15.59], [3.18, 0.0, 15.59], [3.18, 0.0, 17.84], [4.78, 1.59, 17.84], [4.78, 1.59, 20.1], [3.18, 0.0, 20.1], [3.17, 0.0, 22.33], [4.78, 1.61, 22.31], [4.77, 1.57, 24.56], [3.21, 9.54, 24.57], [3.08, 0.05, 26.81], [4.83, 1.62, 26.65], [4.78, 4.78, 6.7], [3.18, 3.18, 6.67], [3.19, 3.18, 8.87], [4.78, 4.78, 8.85], [4.78, 4.78, 11.09], [3.18, 3.18, 11.09], [3.18, 3.18, 13.34], [4.78, 4.78, 13.34], [4.78, 4.78, 15.59], [3.18, 3.18, 15.59], [3.18, 3.18, 17.84], [4.78, 4.78, 17.84], [4.78, 4.78, 20.1], [3.18, 3.18, 20.1], [3.2, 3.19, 22.33], [4.77, 4.78, 22.32], [4.81, 4.79, 24.6], [3.17, 3.19, 24.6], [3.28, 3.14, 26.79], [4.74, 4.84, 26.68], [4.78, 7.96, 6.7], [3.18, 6.37, 6.67], [3.19, 6.37, 8.87], [4.78, 7.96, 8.85], [4.78, 7.96, 11.09], [3.18, 6.37, 11.09], [3.18, 6.37, 13.34], [4.78, 7.96, 13.34], [4.78, 7.96, 15.59], [3.18, 6.37, 15.59], [3.18, 6.37, 17.84], [4.78, 7.96, 17.84], [4.78, 7.96, 20.1], [3.18, 6.37, 20.1], [3.18, 6.36, 22.33], [4.78, 7.95, 22.36], [4.76, 7.96, 24.51], [3.18, 6.38, 24.61], [3.2, 6.32, 26.81], [4.73, 7.87, 27.27], [4.69, 4.79, 46.54], [2.71, 3.82, 47.16], [1.83, 4.54, 45.09], [6.03, 3.72, 44.98], [5.0, 4.56, 43.02], [2.83, 3.74, 43.06], [1.83, 4.54, 41.09], [6.03, 3.73, 41.09], [5.01, 4.54, 39.12], [2.85, 3.73, 39.12], [1.83, 4.54, 37.16], [6.03, 3.73, 37.16], [5.01, 4.54, 35.2], [2.85, 3.73, 35.2], [1.83, 4.52, 33.18], [6.0, 3.74, 33.23], [4.92, 4.57, 31.29], [2.75, 3.75, 31.11], [1.62, 4.68, 29.09], [5.88, 3.72, 29.36], [0.44, 7.98, 46.54], [4.84, 7.01, 47.16], [3.95, 7.72, 45.09], [1.78, 6.91, 44.98], [0.76, 7.75, 43.02], [4.95, 6.93, 43.06], [3.95, 7.73, 41.09], [1.78, 6.91, 41.09], [0.77, 7.73, 39.12], [4.97, 6.91, 39.12], [3.95, 7.73, 37.16], [1.78, 6.91, 37.16], [0.77, 7.73, 35.2], [4.97, 6.91, 35.2], [4.0, 7.72, 33.18], [1.83, 6.88, 33.27], [0.86, 7.62, 31.28], [5.01, 6.93, 31.16], [4.13, 7.89, 29.14], [1.85, 6.96, 29.29], [2.56, 1.61, 46.54], [0.59, 0.64, 47.16], [6.07, 1.35, 45.09], [3.9, 0.54, 44.98], [2.88, 1.38, 43.02], [0.71, 0.56, 43.06], [6.07, 1.36, 41.09], [3.91, 0.54, 41.09], [2.89, 1.36, 39.12], [0.72, 0.54, 39.12], [6.07, 1.36, 37.16], [3.91, 0.54, 37.16], [2.89, 1.36, 35.2], [0.72, 0.54, 35.2], [6.05, 1.38, 33.28], [3.9, 0.54, 33.26], [2.85, 1.41, 31.35], [0.75, 0.44, 31.39], [5.79, 1.53, 29.88], [3.78, 0.62, 29.38]], "largest_force_eV_per_A": 0.034}, "run_times": ["structure search with the learned potential PET-MAD and D3 (180 atoms): 256 s on 16 vCPUs (AMD EPYC).", "r²SCAN+rVV10 potentials and edges of a bulk crystal in our DFT code, 2 runs (2 atoms): 3 to 12 s each on 16 vCPUs (AMD EPYC).", "HSE06 band edges of a bulk crystal in our DFT code, 2 runs (2 atoms): 4 s each on 16 vCPUs (AMD EPYC).", "r²SCAN+rVV10 relaxation of a slab in our DFT code, 3 runs (60 to 180 atoms): 50 to 506 s each on 16 vCPUs (AMD EPYC, Intel Xeon).", "r²SCAN+rVV10 single point of a slab in our DFT code, 3 runs (60 to 180 atoms): 11 to 192 s each on 16 vCPUs (AMD EPYC, Intel Xeon)."]}